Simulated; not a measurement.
{"formula": "FrPt2Se3", "space_group": "R-3m", "property": "Bader charges", "method": {"name": "r²SCAN+rVV10, with Bader's analysis of the density", "program": "our DFT code", "known_error": "In our tests on over 100 crystals, our DFT code's and VASP's mean charges of an element differed by 0.01 e in the median, and by about 0.3 e at most, in perchlorates, where our DFT code's match a calculation with all the electrons."}, "notes": ["Sites are numbered by element in the order of the structure's list, and are given only where an element's atoms differ by 0.05 e or more.", "A Bader charge is not an oxidation state: in a salt it's usually smaller, and in an alloy it also counts how the atoms share the space.", "Our own script averages the atoms' charges, and gives any maximum of the density on a bond between two like atoms of a non-metal or metalloid to those atoms.", "The values leave out spin–orbit coupling.", "The remaining notes are on the crystal's structure and ground state.", "Nearly all the compounds of Fr from which the hull is built are copies of like elements' compounds, so a missing competing phase is likelier than usual.", "The gap in r²SCAN+rVV10 is typically 20 to 30% too narrow, by our tests.", "With spin–orbit coupling a gap in r²SCAN+rVV10 is usually too narrow, so it needn't be nearer the real one than the gap without."], "values": {"mean_charges_e": {"Fr": 0.81, "Pt": 0.01, "Se": -0.27}, "charges_of_unlike_sites_e": {"Pt1": 0.16, "Pt2": -0.05}, "mean_basin_volumes_Å3": {"Fr": 41.9, "Pt": 21.0, "Se": 28.5}}, "structure": {"cell": {"a": 7.403, "c": 21.674}, "sites": [["Fr", "6c", 0, 0, 0.1999], ["Pt", "3a", 0, 0, 0], ["Pt", "9e", 0.5, 0, 0], ["Se", "18h", 0.1625, 0.8375, 0.6089]], "relaxed_in": "r²SCAN+rVV10", "starting_structure": "a guess, made by putting other elements into another crystal's structure, with its cell estimated from like compounds, by learned potentials and a fit to DFT's volumes"}, "ground_state": {"method": "r²SCAN+rVV10", "program": "our DFT code", "energy_above_hull_meV_per_atom": 0, "magnetic_order": "none"}, "run_times": {"this_property": ["Our DFT code, r²SCAN+rVV10 single point with Bader charges (12 atoms, 5×5×5 k-mesh): 1.8 min on 4 vCPUs (Intel Xeon)."]}}